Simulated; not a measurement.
{"formula": "ThPN3", "space_group": "Cmcm", "property": "Bader charges", "method": {"name": "r²SCAN, with Bader's analysis of the density", "program": "our DFT code", "known_error": "In our tests on over 100 crystals, our DFT code's and VASP's mean charges of an element differed by 0.01 e in the median, and by about 0.3 e at most, in perchlorates, where our DFT code's match a calculation with all the electrons."}, "notes": ["Sites are numbered by element in the order of the structure's list, and are given only where an element's atoms differ by 0.05 e or more.", "A Bader charge is not an oxidation state: in a salt it's usually smaller, and in an alloy it also counts how the atoms share the space.", "Our own script averages the atoms' charges, and gives any maximum of the density on a bond between two like atoms of a non-metal or metalloid to those atoms.", "The values leave out spin–orbit coupling.", "The remaining notes are on the crystal's structure and ground state.", "The gap in r²SCAN is typically 20 to 30% too narrow, by our tests."], "structure": {"cell": {"a": 12.206, "b": 7.04, "c": 9.697}, "sites": [["Th", "4a", 0, 0, 0], ["Th", "8e", 0.3288, 0, 0], ["P", "4c", 0, 0.4169, 0.25], ["P", "8g", 0.1236, 0.789, 0.25], ["N", "4c", 0, 0.8869, 0.25], ["N", "8f", 0, 0.3119, 0.1027], ["N", "8g", 0.1112, 0.5542, 0.25], ["N", "16h", 0.1764, 0.1575, 0.6037]], "relaxed_in": "r²SCAN", "starting_structure": "a guess, made by putting other elements into another crystal's structure, and relaxing or resizing it with learned potentials"}, "values": {"mean_charges_e": {"Th": 2.65, "P": 3.59, "N": -2.08}, "charges_of_unlike_sites_e": {"N1": -2.18, "N2": -2.03, "N3": -2.17, "N4": -2.03}, "mean_basin_volumes_Å3": {"Th": 18.2, "P": 3.6, "N": 15.9}}, "ground_state": {"method": "r²SCAN", "program": "our DFT code", "energy_above_hull_meV_per_atom": 0, "magnetic_order": "none"}, "run_times": {"this_property": ["Our DFT code, r²SCAN single point with Bader charges (30 atoms, 96 k-points): 33 s on 16 vCPUs (Intel Xeon)."]}}